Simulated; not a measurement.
{"formula": "YCrSe3", "space_group": "Pnma", "property": "Bader charges", "method": {"name": "r²SCAN, with Bader's analysis of the density", "program": "our DFT code", "known_error": "In our tests on over 100 crystals, our DFT code's and VASP's mean charges of an element differed by 0.01 e in the median, and by about 0.3 e at most, in perchlorates, where our DFT code's match a calculation with all the electrons."}, "notes": ["Sites are numbered by element in the order of the structure's list, and are given only where an element's atoms differ by 0.05 e or more.", "A Bader charge is not an oxidation state: in a salt it's usually smaller, and in an alloy it also counts how the atoms share the space.", "Our own script averages the atoms' charges, and gives any maximum of the density on a bond between two like atoms of a non-metal or metalloid to those atoms.", "The remaining notes are on the crystal's structure and ground state.", "r²SCAN can choose the wrong magnetic order, or give one to a crystal that really has none."], "caution": "The crystal's structure or ground state is in some doubt; see the notes after the results.", "structure": {"cell": {"a": 8.467, "b": 3.861, "c": 13.184}, "sites": [["Y", "4c", 0.0586, 0.25, 0.1744], ["Cr", "4c", 0.3313, 0.25, 0.9553], ["Se", "4c", 0.1995, 0.25, 0.7841], ["Se", "4c", 0.3472, 0.25, 0.5165], ["Se", "4c", 0.5042, 0.25, 0.1077]], "relaxed_in": "r²SCAN", "starting_structure": "a guess, made by putting other elements into another crystal's structure, and relaxing or resizing it with learned potentials"}, "values": {"mean_charges_e": {"Y": 1.97, "Cr": 1.25, "Se": -1.07}, "charges_of_unlike_sites_e": {"Se1": -1.17, "Se2": -1.12, "Se3": -0.92}, "mean_basin_volumes_Å3": {"Y": 15.4, "Cr": 10.6, "Se": 27.2}}, "ground_state": {"method": "r²SCAN", "program": "our DFT code", "energy_above_hull_meV_per_atom": 55, "magnetic_order": "antiferromagnetic", "kind_of_order_is_decided_in_this_method": false}, "notes_on_the_results": {"notes": ["The remaining notes are on the crystal's structure and ground state.", "The magnetic order is undecided, since the lowest states are too close to rank with confidence.", "The gap depends on the order: in r²SCAN and on the same k-points, another state, with a net moment of 3.0 μB per formula unit, has a gap that is 0.23 eV narrower.", "Without a U, the gap in r²SCAN of a compound with moments on an open d shell can be several times too narrow."]}, "run_times": {"this_property": ["Our DFT code, r²SCAN single point with Bader charges (20 atoms, 84 k-points, spin-polarised): 73 s on 16 vCPUs (AMD EPYC)."]}}